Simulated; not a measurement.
{"material": "I-4 ZnAl₂Se₄(001) on P4₂/nmc HfO₂(001)", "family": "junctions of semiconductors and insulators", "design": {"substrate": "HfO2 P4_2/nmc", "film": "ZnAl2Se4", "fit": 1}, "method": "One abrupt interface between two stoichiometric slabs in vacuum, at 0 K, with the film strained to the substrate. Indices are on the axes of each space group's standard setting. Each crystal was relaxed beforehand in r²SCAN+rVV10 in VASP. The learned potential PET-MAD ranked its faces and endings, and with D3 chose the arrangement, and but for magnetic metals and some other magnets set the film's thinning and inner displacements and each slab's far face, which DFT holds as they are. r²SCAN+rVV10 in our DFT code (PAW, 480 eV, dipole correction) relaxed up to 6 Å on each side of the interface, and the same atoms of each slab alone, for up to three pairs of endings. The values are those of the pair with the highest work of separation less the cost of its two cuts, which is the potential's less what the bare slabs gain in DFT. Band edges are those of the unstrained bulk crystals in HSE06, plus any spin–orbit shift from r²SCAN in VASP, lined up by the atoms' potentials in each slab's middle, and followed to the interface along any field there.", "check_against_measurements": {"summary": "The valence offsets were compared with published measurements on 103 pairs, whatever face was measured, and the conduction offsets on 40, many of them derived from measured gaps. They were 0.91 and 0.93 eV off (root mean square). Half of the valence offsets were within 0.38 eV, but 19 missed by over 1 eV, and the worst by 3.9 eV. Sorted afterwards, those with a face that is said to be made neutral by a partly filled plane, or with a warning of a field, did no better than predicting no change, and those with a gap of over 6 eV were about 1.2 eV off. The work and the dipole are unchecked. About a fifth of the library was added after this comparison: most of its magnets, ordered alloys and semimetals, every crystal of over 24 atoms, and those with Pr, Nd or a noble gas.", "properties": {"valence offset": {"bar": "missed, with a mean error in a change of 0.92 eV, against a bar of 0.35 and 1.76 for predicting no change", "least_change_taken_as_resolved": "0.95 eV"}, "conduction offset": {"bar": "missed, with a mean error in a change of 0.70 eV, against a bar of 0.35 and 1.42 for predicting no change", "least_change_taken_as_resolved": "0.95 eV"}}}, "known_limit": "Our DFT code often warns that a k-mesh, which is shifted off Γ, lacks the crystal's symmetry. For 107 bulk crystals with that warning, the HSE06 gaps were within 0.1 eV of VASP's. Its effect on the slabs is untested.", "warnings": ["Nothing tests whether the two crystals would react, or whether this interface could be grown. Other faces, endings or oxygen contents can give very different values."], "caution": "Some of these results are doubtful; see the notes after them.", "substrate": {"formula": "HfO2", "space_group": "P4_2/nmc", "lattice_lengths_A": [3.564, 3.564, 5.152], "face": "(001)", "cells_in_the_ending": 1, "outer_planes_before_relaxing": "O, Hf at 1.0 Å, O at 2.1 Å, O at 2.6 Å", "hse06_gap_eV": 6.3, "r2scan_rvv10_gap_without_spin_orbit_coupling_eV": 5.16, "spin_orbit_coupling_included": true, "bare_ionisation_energy_eV": 9.08, "bare_electron_affinity_eV": 2.77}, "film": {"formula": "ZnAl2Se4", "space_group": "I-4", "lattice_lengths_A": [5.543, 5.543, 10.852], "face": "(001)", "cells_in_the_ending": 2, "outer_planes_before_relaxing": "Al, Se₄ at 1.3 Å, Zn₂Al₂ at 2.7 Å", "note": "The lattice lengths are the unstrained crystal's, and the bare levels the strained film's.", "hse06_gap_eV": 3.23, "r2scan_rvv10_gap_without_spin_orbit_coupling_eV": 2.89, "spin_orbit_coupling_included": true, "bare_ionisation_energy_eV": 6.96, "bare_electron_affinity_eV": 3.74}, "fit": "2 cells of ZnAl₂Se₄(001) on 5 of HfO₂(001), with [110] along [120], in 63.5 Å² and 161 atoms; the film is strained by +1.7% and +1.7% in the plane and −1.7% along its normal", "values": {"valence_offset_eV": 2.93, "conduction_offset_eV": -0.14, "work_of_separation_J_per_m2": 0.88, "shortest_distance_across_A": 1.77, "interface_dipole_eV": 0.82, "alignment": "between types I and II, as the two conduction edges are nearly level"}, "standard_errors": {}, "definitions": {"valence_offset_eV": "The film's valence edge less the substrate's.", "conduction_offset_eV": "The film's conduction edge less the substrate's.", "work_of_separation_J_per_m2": "The energy to part the interface into two relaxed slabs, with the film still strained.", "shortest_distance_across_A": "The shortest distance between an atom of the substrate and one of the film.", "interface_dipole_eV": "How far joining raises the film's levels against the substrate's, from where a common vacuum level puts them."}, "search": ["the learned potential PET-MAD, with D3's dispersion, relaxed 32 placings, and has a work of separation of 0.86 J/m² for this one", "HfO₂ ends, before relaxing and in one cell of its face, in O, Hf at 1.0 Å, O at 2.1 Å, O at 2.6 Å", "ZnAl₂Se₄(001) is made neutral by a partly filled outer plane, and ends, before relaxing and in 2 cells of its face, in Al, Se₄ at 1.3 Å, Zn₂Al₂ at 2.7 Å"], "other_endings": [], "bonding": "shortest distance across 1.77 Å (Al–O, the film's atom first); contacts within 1.17 times their covalent radii and 0.7 Å of both atoms' shortest: Al–O 3.1 per nm² at 1.77–1.79 Å, Se–Hf 6.3 per nm² at 2.92–3.41 Å", "structure": {"cell_A": [[3.564, 7.128, 0.0], [-7.128, 3.564, 0.0], [0.0, 0.0, 51.84]], "symbols": "O Hf O O Hf O O Hf O O Hf O O Hf O O Hf O O Hf O O Hf O O Hf O O Hf O O Hf O O Hf O O Hf O O Hf O O Hf O O Hf O O Hf O O Hf O O Hf O O Hf O O Hf O O Hf O O Hf O O Hf O O Hf O O Hf O O Hf O O Hf O O Hf O O Hf O O Hf O O Hf O O Hf O O Hf O O Hf O Al Se Se Se Se Zn Al Zn Al Se Se Se Se Al Al Se Se Se Se Zn Al Zn Al Se Se Se Se Al Al Se Se Se Se Zn Al Zn Al Se Se Se Se Al Al Se Se Se Se Zn Al Zn Al Se Se Se Se Al", "substrate_atoms": 105, "positions_from_the_learned_potential_A": [[-1.81, 3.57, 6.53], [-1.8, 5.35, 7.48], [-3.59, 5.36, 8.41], [-1.8, 3.57, 9.14], [-3.59, 3.56, 10.12], [-3.57, 5.35, 11.11], [-1.78, 3.56, 11.71], [-1.78, 5.35, 12.73], [-3.56, 5.35, 13.76], [-1.78, 3.56, 14.26], [-3.56, 3.56, 15.3], [-3.56, 5.35, 16.34], [-1.78, 3.56, 16.84], [-1.78, 5.35, 17.88], [-3.58, 5.29, 18.94], [-1.87, 3.44, 19.4], [-3.54, 3.73, 20.57], [-3.4, 5.48, 21.61], [-1.76, 3.55, 22.05], [-1.44, 5.3, 23.02], [-3.13, 4.96, 24.23], [-1.81, 7.14, 6.53], [-1.8, 8.92, 7.48], [-3.59, 8.92, 8.41], [-1.8, 7.14, 9.14], [-3.59, 7.13, 10.12], [-3.57, 8.91, 11.11], [-1.78, 7.13, 11.71], [-1.78, 8.91, 12.73], [-3.56, 8.91, 13.76], [-1.78, 7.13, 14.26], [-3.56, 7.13, 15.3], [-3.56, 8.91, 16.34], [-1.78, 7.13, 16.84], [-1.78, 8.91, 17.88], [-3.56, 8.8, 18.91], [-1.79, 6.98, 19.58], [-3.56, 7.23, 20.58], [-3.16, 9.0, 21.44], [-1.5, 7.19, 22.38], [-1.63, 9.09, 22.98], [-3.16, 9.47, 24.09], [-5.37, 3.57, 6.53], [-5.37, 5.35, 7.48], [-0.02, 1.79, 8.41], [-5.37, 3.57, 9.14], [3.54, 7.13, 10.12], [-0.0, 1.78, 11.11], [-5.34, 3.56, 11.71], [-5.35, 5.35, 12.73], [0.0, 1.78, 13.76], [-5.35, 3.56, 14.26], [0.0, 0.0, 15.3], [0.0, 1.78, 16.34], [-5.35, 3.56, 16.84], [-5.35, 5.35, 17.88], [0.01, 1.68, 18.89], [-5.27, 3.46, 19.43], [-7.04, 3.56, 20.41], [-0.24, 1.71, 21.39], [-5.17, 3.83, 22.1], [-4.96, 5.45, 23.32], [0.29, 1.87, 23.9], [1.76, 3.57, 6.53], [1.76, 5.35, 7.48], [-0.02, 5.36, 8.41], [1.76, 3.57, 9.14], [-0.02, 3.56, 10.12], [-0.0, 5.35, 11.11], [-5.34, 7.13, 11.71], [1.78, 5.35, 12.73], [-0.0, 5.35, 13.76], [1.78, 3.56, 14.26], [0.0, 3.56, 15.3], [-0.0, 5.35, 16.34], [1.78, 3.56, 16.84], [1.78, 5.35, 17.88], [-0.0, 5.14, 18.85], [-5.36, 7.01, 19.7], [-0.14, 3.56, 20.41], [-0.05, 5.3, 21.39], [-4.84, 7.33, 22.68], [2.01, 5.4, 23.91], [0.07, 4.78, 24.07], [1.76, 7.14, 6.53], [-1.8, 1.79, 7.48], [-0.02, 8.92, 8.41], [1.76, 7.14, 9.14], [-0.02, 7.13, 10.12], [-0.0, 8.91, 11.11], [1.78, 7.13, 11.71], [-1.78, 1.78, 12.73], [-3.56, 1.78, 13.76], [1.78, 7.13, 14.26], [0.0, 7.13, 15.3], [-3.56, 1.78, 16.34], [1.78, 7.13, 16.84], [-1.78, 1.78, 17.88], [0.01, 8.6, 18.84], [1.81, 6.93, 19.62], [-0.02, 7.17, 20.53], [-3.52, 1.85, 21.43], [1.69, 6.99, 22.72], [-1.49, 1.78, 23.09], [-3.44, 2.24, 24.09], [2.03, 5.31, 43.74], [1.1, 3.56, 44.94], [-2.41, 5.21, 45.3], [-0.67, 8.95, 45.31], [2.96, 7.05, 44.95], [-4.1, 5.89, 43.84], [-0.91, 4.34, 43.79], [1.05, 8.31, 43.86], [-2.15, 9.84, 43.79], [-1.63, 2.71, 42.18], [0.15, 6.14, 42.41], [-3.21, 8.04, 42.41], [-5.0, 4.35, 42.18], [-1.53, 7.09, 40.91], [0.25, 1.74, 41.04], [-2.48, 5.29, 39.75], [1.19, 3.55, 39.76], [2.86, 7.07, 39.75], [-0.59, 8.89, 39.76], [-0.64, 4.42, 38.35], [-4.21, 6.2, 38.34], [-2.43, 9.76, 38.35], [1.14, 7.98, 38.34], [-5.12, 4.47, 36.94], [-3.3, 7.92, 36.94], [0.22, 6.26, 36.94], [-1.51, 2.58, 36.94], [2.03, 5.31, 35.68], [-3.32, 3.53, 35.68], [1.08, 3.51, 34.42], [-2.37, 5.33, 34.42], [-0.7, 8.85, 34.42], [2.98, 7.11, 34.42], [-4.21, 6.2, 33.01], [-0.64, 4.42, 33.01], [1.14, 7.98, 33.01], [-2.43, 9.76, 33.01], [-1.56, 2.69, 31.6], [0.27, 6.14, 31.6], [-3.34, 8.04, 31.6], [-5.08, 4.36, 31.6], [-1.54, 7.09, 30.32], [0.25, 1.74, 30.32], [-2.39, 5.26, 29.06], [1.23, 3.54, 29.11], [2.84, 7.07, 29.11], [-0.7, 8.92, 29.05], [-0.41, 4.75, 27.61], [-4.25, 6.07, 27.71], [-2.68, 9.42, 27.58], [1.17, 8.11, 27.74], [-5.23, 4.26, 26.39], [-3.56, 7.66, 26.15], [0.48, 6.51, 26.2], [-1.37, 2.77, 26.44], [-3.27, 3.52, 25.29]], "relaxed_positions_A": [[-1.81, 3.57, 6.53], [-1.8, 5.35, 7.48], [-3.59, 5.36, 8.41], [-1.8, 3.57, 9.14], [-3.59, 3.56, 10.12], [-3.57, 5.35, 11.11], [-1.78, 3.56, 11.71], [-1.78, 5.35, 12.73], [-3.56, 5.35, 13.76], [-1.78, 3.56, 14.26], [-3.56, 3.56, 15.3], [-3.56, 5.35, 16.34], [-1.78, 3.56, 16.84], [-1.78, 5.35, 17.88], [-3.58, 5.3, 18.93], [-1.87, 3.45, 19.39], [-3.54, 3.72, 20.57], [-3.37, 5.48, 21.59], [-1.76, 3.54, 22.04], [-1.43, 5.3, 23.01], [-3.1, 4.95, 24.21], [-1.81, 7.14, 6.53], [-1.8, 8.92, 7.48], [-3.59, 8.92, 8.41], [-1.8, 7.14, 9.14], [-3.59, 7.13, 10.12], [-3.57, 8.91, 11.11], [-1.78, 7.13, 11.71], [-1.78, 8.91, 12.73], [-3.56, 8.91, 13.76], [-1.78, 7.13, 14.26], [-3.56, 7.13, 15.3], [-3.56, 8.91, 16.34], [-1.78, 7.13, 16.84], [-1.78, 8.91, 17.88], [-3.56, 8.79, 18.89], [-1.79, 6.99, 19.56], [-3.56, 7.22, 20.58], [-3.14, 8.99, 21.41], [-1.49, 7.19, 22.36], [-1.64, 9.09, 22.98], [-3.17, 9.5, 24.05], [-5.37, 3.57, 6.53], [-5.37, 5.35, 7.48], [-0.02, 1.79, 8.41], [-5.37, 3.57, 9.14], [3.54, 7.13, 10.12], [-0.0, 1.78, 11.11], [-5.34, 3.56, 11.71], [-5.35, 5.35, 12.73], [0.0, 1.78, 13.76], [-5.35, 3.56, 14.26], [0.0, 0.0, 15.3], [0.0, 1.78, 16.34], [-5.35, 3.56, 16.84], [-5.35, 5.35, 17.88], [0.01, 1.68, 18.87], [-5.27, 3.47, 19.42], [-7.04, 3.55, 20.41], [-0.27, 1.7, 21.37], [-5.16, 3.84, 22.09], [-4.96, 5.45, 23.33], [0.29, 1.86, 23.85], [1.76, 3.57, 6.53], [1.76, 5.35, 7.48], [-0.02, 5.36, 8.41], [1.76, 3.57, 9.14], [-0.02, 3.56, 10.12], [-0.0, 5.35, 11.11], [-5.34, 7.13, 11.71], [1.78, 5.35, 12.73], [0.0, 5.35, 13.76], [1.78, 3.56, 14.26], [0.0, 3.56, 15.3], [0.0, 5.35, 16.34], [1.78, 3.56, 16.84], [1.78, 5.35, 17.88], [-0.0, 5.13, 18.83], [-5.36, 7.0, 19.69], [-0.15, 3.54, 20.42], [-0.07, 5.29, 21.36], [-4.83, 7.32, 22.66], [2.0, 5.4, 23.91], [0.08, 4.74, 24.02], [1.76, 7.14, 6.53], [-1.8, 1.79, 7.48], [-0.02, 8.92, 8.41], [1.76, 7.14, 9.14], [-0.02, 7.13, 10.12], [-0.0, 8.91, 11.11], [1.78, 7.13, 11.71], [-1.78, 1.78, 12.73], [-3.56, 1.78, 13.76], [1.78, 7.13, 14.26], [0.0, 7.13, 15.3], [-3.56, 1.78, 16.34], [1.78, 7.13, 16.84], [-1.78, 1.78, 17.88], [0.01, 8.61, 18.83], [1.8, 6.92, 19.6], [-0.02, 7.17, 20.53], [-3.51, 1.85, 21.41], [1.68, 6.99, 22.7], [-1.5, 1.77, 23.1], [-3.45, 2.25, 24.06], [2.02, 5.32, 43.7], [1.09, 3.57, 44.9], [-2.42, 5.22, 45.26], [-0.68, 8.96, 45.26], [2.95, 7.06, 44.9], [-4.11, 5.9, 43.8], [-0.92, 4.35, 43.75], [1.03, 8.32, 43.81], [-2.17, 9.85, 43.75], [-1.64, 2.72, 42.13], [0.14, 6.15, 42.36], [-3.23, 8.05, 42.36], [-5.02, 4.36, 42.13], [-1.54, 7.1, 40.87], [0.24, 1.75, 40.99], [-2.49, 5.3, 39.71], [1.18, 3.56, 39.71], [2.85, 7.08, 39.71], [-0.6, 8.9, 39.71], [-0.66, 4.43, 38.3], [-4.22, 6.21, 38.3], [-2.44, 9.77, 38.3], [1.13, 7.99, 38.3], [-5.13, 4.48, 36.89], [-3.31, 7.93, 36.89], [0.21, 6.27, 36.89], [-1.53, 2.59, 36.89], [2.02, 5.32, 35.63], [-3.33, 3.54, 35.63], [1.07, 3.51, 34.37], [-2.38, 5.34, 34.38], [-0.71, 8.86, 34.37], [2.96, 7.12, 34.38], [-4.22, 6.21, 32.97], [-0.66, 4.43, 32.96], [1.13, 7.99, 32.97], [-2.44, 9.77, 32.96], [-1.57, 2.7, 31.56], [0.26, 6.15, 31.56], [-3.35, 8.05, 31.56], [-5.09, 4.37, 31.56], [-1.55, 7.1, 30.29], [0.23, 1.75, 30.3], [-2.4, 5.27, 28.99], [1.22, 3.56, 29.07], [2.82, 7.07, 29.07], [-0.71, 8.93, 28.98], [-0.41, 4.76, 27.56], [-4.27, 6.09, 27.68], [-2.7, 9.44, 27.54], [1.17, 8.12, 27.69], [-5.26, 4.29, 26.3], [-3.6, 7.67, 26.09], [0.47, 6.54, 26.11], [-1.34, 2.76, 26.36], [-3.27, 3.53, 25.28]], "largest_force_eV_per_A": 0.013}, "notes_on_the_results": {"warnings": ["Alone, the slab of ZnAl₂Se₄ has states deep in its gap, as a face that isn't fully reconstructed does. Its bare levels, the dipole and the work may therefore be far from a real surface's.", "Alone, the slab of ZnAl₂Se₄ has rearranged, moving an atom of Al by 3.1 Å. Its bare levels are that slab's, and the work is measured against it."]}, "run_times": ["structure search with the learned potential PET-MAD and D3 (161 atoms): 352 s on 16 vCPUs (Intel Xeon).", "r²SCAN+rVV10 potentials and edges of a bulk crystal in our DFT code, 2 runs (6 to 7 atoms): 4 to 7 s each on 16 vCPUs (AMD EPYC).", "HSE06 band edges of a bulk crystal in our DFT code, 2 runs (6 to 7 atoms): 7 to 12 s each on 16 vCPUs (AMD EPYC).", "r²SCAN+rVV10 relaxation of a slab in our DFT code, 3 runs (56 to 161 atoms): 53 to 485 s each on 16 vCPUs (AMD EPYC, Intel Xeon).", "r²SCAN+rVV10 single point of a slab in our DFT code, 3 runs (56 to 161 atoms): 41 to 417 s each on 16 vCPUs (AMD EPYC)."]}